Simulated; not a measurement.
{"formula": "Ru2AuAl3", "space_group": "Cmmm", "property": "Bader charges", "method": {"name": "r²SCAN, with Bader's analysis of the density", "program": "our DFT code", "known_error": "In our tests on over 100 crystals, our DFT code's and VASP's mean charges of an element differed by 0.01 e in the median, and by about 0.3 e at most, in perchlorates, where our DFT code's match a calculation with all the electrons."}, "notes": ["A Bader charge is not an oxidation state: in a salt it's usually smaller, and in an alloy it also counts how the atoms share the space.", "Our own script averages the atoms' charges, and gives any maximum of the density on a bond between two like atoms of a non-metal or metalloid to those atoms.", "Electrons between the atoms, as in an electride, count as an atom's unless the density has a maximum there.", "The values leave out spin–orbit coupling."], "caution": "The crystal's structure or ground state is in some doubt; see the notes after the results.", "values": {"mean_charges_e": {"Ru": -2.19, "Au": -1.78, "Al": 2.05}, "mean_basin_volumes_Å3": {"Ru": 22.5, "Au": 22.5, "Al": 5.2}}, "structure": {"cell": {"a": 4.208, "b": 12.739, "c": 3.108}, "sites": [["Ru", "4i", 0, 0.3397, 0], ["Au", "2a", 0, 0, 0], ["Al", "2c", 0.5, 0, 0.5], ["Al", "4j", 0, 0.179, 0.5]], "relaxed_in": "r²SCAN", "starting_structure": "a guess, made by putting other elements into another crystal's structure, and relaxing or resizing it with learned potentials"}, "ground_state": {"method": "r²SCAN", "program": "our DFT code", "energy_above_hull_meV_per_atom": 0, "magnetic_order": "none"}, "notes_on_the_results": {"notes": ["The remaining notes are on the crystal's structure and ground state.", "Learned potentials relaxed some other structures of this formula and put them higher, and DFT didn't calculate them, so one may still be lower."]}, "run_times": {"this_property": ["Our DFT code, r²SCAN single point with Bader charges (6 atoms, 1,080 k-points): 27 s on 4 vCPUs (AMD EPYC)."]}}